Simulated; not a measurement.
{"series": "Interstitials diffusing along the Σ3 (112)[1-10] symmetric tilt boundary of TiN (rock salt)", "what_changes": "the moving element", "about": "These values are gathered from the members' own records, and the series may have further members that aren't given here. A pair of members is compared in the methods that have both. The methods disagree on it if two put it in opposite orders, each by more than any stated margin, and it's otherwise too close to tell if one is within that margin. Signs are counted likewise. A percentage is null where the mean size is within the margin. Agreement between methods doesn't show that they're right.", "quantities": [{"quantity": "migration barrier in the easiest direction, in eV", "methods_and_checks": [{"for": ["H as an interstitial", "the N interstitial", "O as an interstitial, or on a site beside an interstitial N atom", "F as an interstitial, or on a site beside an interstitial N atom", "Al as an interstitial", "Cl as an interstitial", "the Ti interstitial", "Cu as an interstitial", "Ru as an interstitial"], "about": "r²SCAN forms and saddles in the DFT code, from a learned potential's search, with the other methods as single points on those structures, scaled to their own lattices. They're at 0 K, with one defect in a small periodic cell. Each migration barrier counts from the lowest state in its own cell, so a boundary that binds the mover can have a higher one than the crystal and still carry more. A migration barrier leaves out the cost of forming the defect. No antisites were sought. Too few measurements could be compared to pass or fail our migration barriers in conducting compounds. The mean error of r²SCAN was 1.56 eV for 3 loosely measured activation energies of guests in films of TiN (205% of their size, with all of ours too high). Such measurements disagree widely, and a film may have open gaps between its grains."}, {"for": ["Co as an interstitial"], "about": "r²SCAN forms and saddles in the DFT code, from a learned potential's search, with the other methods as single points on those structures, scaled to their own lattices. They're at 0 K, with one defect in a small periodic cell. Each migration barrier counts from the lowest state in its own cell, so a boundary that binds the mover can have a higher one than the crystal and still carry more. A migration barrier leaves out the cost of forming the defect. No antisites were sought. Too few measurements could be compared to pass or fail our migration barriers in conducting compounds. The mean error of r²SCAN was 1.56 eV for 3 loosely measured activation energies of guests in films of TiN (205% of their size, with all of ours too high). Such measurements disagree widely, and a film may have open gaps between its grains."}], "members": [{"member": "H as an interstitial", "r²SCAN": 1.48, "RPBE": 1.34}, {"member": "the N interstitial", "r²SCAN": 1.66, "RPBE": 1.49}, {"member": "O as an interstitial, or on a site beside an interstitial N atom", "r²SCAN": 2.24, "RPBE": 2.02}, {"member": "F as an interstitial, or on a site beside an interstitial N atom", "r²SCAN": 2.53, "RPBE": 2.15}, {"member": "Al as an interstitial", "r²SCAN": 2.38, "RPBE": 2.22}, {"member": "Cl as an interstitial", "note": "At the boundary its lowest form is Cl on N and what that has displaced, which in r²SCAN is 2.70 eV under the lowest listed one with no antisite. In the perfect crystal its lowest form is Cl on N and what that has displaced, which in r²SCAN is 2.68 eV under the lowest listed one with no antisite. For Cl as an interstitial, at the boundary: its lowest form has an atom on another element's site, and might come apart. Such forms weren't sought systematically, so other cells may have one that was missed. In r²SCAN, at the relaxations' settings, it lies 2.69 eV under the lowest relaxed form with none, from which its barriers would be that much lower. For Cl as an interstitial, at the boundary: its route along [1-10] passes a form with an atom on another element's site, and such routes weren't sought systematically. For Cl as an interstitial, at the boundary: its lowest form also has N of the clean cell over 0.7 Å from any site, as when the guest pushes an atom aside or takes its place.", "r²SCAN": 2.63, "RPBE": 2.21}, {"member": "the Ti interstitial", "r²SCAN": 1.86, "RPBE": 1.8}, {"member": "Co as an interstitial", "r²SCAN": 2.69, "RPBE": 2.76}, {"member": "Cu as an interstitial", "r²SCAN": 1.88, "RPBE": 1.74}, {"member": "Ru as an interstitial", "r²SCAN": 2.5, "RPBE": 2.4}], "agreement": {"margin": 0.05, "RPBE against r²SCAN": {"on_each_member's_sign": {"agree": 10, "disagree": 0}, "on_each_pair's_order": {"agree": 40, "disagree": 2, "too_close_to_tell": 3}, "mean_difference": -0.172, "mean_absolute_difference_as_percent_of_the_mean_size": 8.5, "mean_absolute_difference_in_changes_between_members_as_percent_of_their_mean_size": 32.0}}}, {"quantity": "segregation energy of the lowest state, in eV (negative where it's bound)", "methods_and_checks": [{"for": ["H as an interstitial", "the N interstitial", "O as an interstitial, or on a site beside an interstitial N atom", "F as an interstitial, or on a site beside an interstitial N atom"], "about": "r²SCAN forms and saddles in the DFT code, from a learned potential's search, with the other methods as single points on those structures, scaled to their own lattices. They're at 0 K, with one defect in a small periodic cell. Each migration barrier counts from the lowest state in its own cell, so a boundary that binds the mover can have a higher one than the crystal and still carry more. A migration barrier leaves out the cost of forming the defect. No antisites were sought. Too few measurements could be compared to pass or fail our migration barriers in conducting compounds. The mean error of r²SCAN was 1.56 eV for 3 loosely measured activation energies of guests in films of TiN (205% of their size, with all of ours too high). Such measurements disagree widely, and a film may have open gaps between its grains."}, {"for": ["Al as an interstitial", "Cl as an interstitial", "the Ti interstitial", "Cu as an interstitial", "Ru as an interstitial"], "about": "r²SCAN forms and saddles in the DFT code, from a learned potential's search, with the other methods as single points on those structures, scaled to their own lattices. They're at 0 K, with one defect in a small periodic cell. Each migration barrier counts from the lowest state in its own cell, so a boundary that binds the mover can have a higher one than the crystal and still carry more. A migration barrier leaves out the cost of forming the defect. No antisites were sought. Too few measurements could be compared to pass or fail our migration barriers in conducting compounds. The mean error of r²SCAN was 1.56 eV for 3 loosely measured activation energies of guests in films of TiN (205% of their size, with all of ours too high). Such measurements disagree widely, and a film may have open gaps between its grains. The perfect crystal's energy, from which a segregation energy counts, is corrected to a cell of 432 sites, by r²SCAN's change there, in every method. "}, {"for": ["Co as an interstitial"], "about": "r²SCAN forms and saddles in the DFT code, from a learned potential's search, with the other methods as single points on those structures, scaled to their own lattices. They're at 0 K, with one defect in a small periodic cell. Each migration barrier counts from the lowest state in its own cell, so a boundary that binds the mover can have a higher one than the crystal and still carry more. A migration barrier leaves out the cost of forming the defect. No antisites were sought. Too few measurements could be compared to pass or fail our migration barriers in conducting compounds. The mean error of r²SCAN was 1.56 eV for 3 loosely measured activation energies of guests in films of TiN (205% of their size, with all of ours too high). Such measurements disagree widely, and a film may have open gaps between its grains. The perfect crystal's energy, from which a segregation energy counts, is corrected to a cell of 432 sites, by r²SCAN's change there, in every method. "}], "members": [{"member": "H as an interstitial", "r²SCAN": -2.79, "RPBE": -2.56}, {"member": "the N interstitial", "r²SCAN": -4.51, "RPBE": -4.06}, {"member": "O as an interstitial, or on a site beside an interstitial N atom", "r²SCAN": -5.6, "RPBE": -5.16}, {"member": "F as an interstitial, or on a site beside an interstitial N atom", "r²SCAN": -5.82, "RPBE": -5.42}, {"member": "Al as an interstitial", "r²SCAN": -7.17, "RPBE": -6.68}, {"member": "Cl as an interstitial", "note": "At the boundary its lowest form is Cl on N and what that has displaced, which in r²SCAN is 2.70 eV under the lowest listed one with no antisite. In the perfect crystal its lowest form is Cl on N and what that has displaced, which in r²SCAN is 2.68 eV under the lowest listed one with no antisite. For Cl as an interstitial, at the boundary: its lowest form has an atom on another element's site, and might come apart. Such forms weren't sought systematically, so other cells may have one that was missed. In r²SCAN, at the relaxations' settings, it lies 2.69 eV under the lowest relaxed form with none, from which its barriers would be that much lower. For Cl as an interstitial, at the boundary: its route along [1-10] passes a form with an atom on another element's site, and such routes weren't sought systematically. For Cl as an interstitial, at the boundary: its lowest form also has N of the clean cell over 0.7 Å from any site, as when the guest pushes an atom aside or takes its place. For Cl as an interstitial, in the perfect crystal: its lowest form has an atom on another element's site, and might come apart. Such forms weren't sought systematically, so other cells may have one that was missed. In r²SCAN, at the relaxations' settings, it lies 2.63 eV under the lowest relaxed form with none, from which its barriers would be that much lower. For Cl as an interstitial, in the perfect crystal: its route in any direction passes a form with an atom on another element's site, and such routes weren't sought systematically. For Cl as an interstitial, in the perfect crystal: its lowest form also has N of the clean cell over 0.7 Å from any site, as when the guest pushes an atom aside or takes its place.", "r²SCAN": -7.47, "RPBE": -6.84}, {"member": "the Ti interstitial", "r²SCAN": -8.31, "RPBE": -7.84}, {"member": "Co as an interstitial", "r²SCAN": -5.4, "RPBE": -5.23}, {"member": "Cu as an interstitial", "r²SCAN": -5.89, "RPBE": -5.64}, {"member": "Ru as an interstitial", "note": "For Ru as an interstitial, in the perfect crystal: its lowest form also has Ti of the clean cell over 0.7 Å from any site, as when the guest pushes an atom aside or takes its place.", "r²SCAN": -7.5, "RPBE": -7.06}], "agreement": {"margin": 0.05, "RPBE against r²SCAN": {"on_each_member's_sign": {"agree": 10, "disagree": 0}, "on_each_pair's_order": {"agree": 43, "disagree": 1, "too_close_to_tell": 1}, "mean_difference": 0.397, "mean_absolute_difference_as_percent_of_the_mean_size": 6.6, "mean_absolute_difference_in_changes_between_members_as_percent_of_their_mean_size": 8.4}}}, {"quantity": "migration barrier in the easiest direction less the perfect crystal's, in eV"}, {"quantity": "activation energy of that mover's dilute flux in the easiest direction less the perfect crystal's, in eV (with the segregation energy counted)", "methods_and_checks": [{"for": ["H as an interstitial", "the N interstitial", "O as an interstitial, or on a site beside an interstitial N atom", "F as an interstitial, or on a site beside an interstitial N atom"], "about": "r²SCAN forms and saddles in the DFT code, from a learned potential's search, with the other methods as single points on those structures, scaled to their own lattices. They're at 0 K, with one defect in a small periodic cell. Each migration barrier counts from the lowest state in its own cell, so a boundary that binds the mover can have a higher one than the crystal and still carry more. A migration barrier leaves out the cost of forming the defect. No antisites were sought. Too few measurements could be compared to pass or fail our migration barriers in conducting compounds. The mean error of r²SCAN was 1.56 eV for 3 loosely measured activation energies of guests in films of TiN (205% of their size, with all of ours too high). Such measurements disagree widely, and a film may have open gaps between its grains."}, {"for": ["Al as an interstitial", "Cl as an interstitial", "the Ti interstitial", "Cu as an interstitial", "Ru as an interstitial"], "about": "r²SCAN forms and saddles in the DFT code, from a learned potential's search, with the other methods as single points on those structures, scaled to their own lattices. They're at 0 K, with one defect in a small periodic cell. Each migration barrier counts from the lowest state in its own cell, so a boundary that binds the mover can have a higher one than the crystal and still carry more. A migration barrier leaves out the cost of forming the defect. No antisites were sought. Too few measurements could be compared to pass or fail our migration barriers in conducting compounds. The mean error of r²SCAN was 1.56 eV for 3 loosely measured activation energies of guests in films of TiN (205% of their size, with all of ours too high). Such measurements disagree widely, and a film may have open gaps between its grains. The perfect crystal's energy, from which a segregation energy counts, is corrected to a cell of 432 sites, by r²SCAN's change there, in every method. "}, {"for": ["Co as an interstitial"], "about": "r²SCAN forms and saddles in the DFT code, from a learned potential's search, with the other methods as single points on those structures, scaled to their own lattices. They're at 0 K, with one defect in a small periodic cell. Each migration barrier counts from the lowest state in its own cell, so a boundary that binds the mover can have a higher one than the crystal and still carry more. A migration barrier leaves out the cost of forming the defect. No antisites were sought. Too few measurements could be compared to pass or fail our migration barriers in conducting compounds. The mean error of r²SCAN was 1.56 eV for 3 loosely measured activation energies of guests in films of TiN (205% of their size, with all of ours too high). Such measurements disagree widely, and a film may have open gaps between its grains. The perfect crystal's energy, from which a segregation energy counts, is corrected to a cell of 432 sites, by r²SCAN's change there, in every method. "}], "members": [{"member": "H as an interstitial", "r²SCAN": -1.74, "RPBE": -1.59}, {"member": "the N interstitial", "r²SCAN": -4.09, "RPBE": -3.75}, {"member": "O as an interstitial, or on a site beside an interstitial N atom", "r²SCAN": -4.67, "RPBE": -4.23}, {"member": "F as an interstitial, or on a site beside an interstitial N atom", "r²SCAN": -4.44, "RPBE": -4.21}, {"member": "Al as an interstitial", "r²SCAN": -6.69, "RPBE": -6.22}, {"member": "Cl as an interstitial", "note": "At the boundary its lowest form is Cl on N and what that has displaced, which in r²SCAN is 2.70 eV under the lowest listed one with no antisite. In the perfect crystal its lowest form is Cl on N and what that has displaced, which in r²SCAN is 2.68 eV under the lowest listed one with no antisite. For Cl as an interstitial, at the boundary: its lowest form has an atom on another element's site, and might come apart. Such forms weren't sought systematically, so other cells may have one that was missed. In r²SCAN, at the relaxations' settings, it lies 2.69 eV under the lowest relaxed form with none, from which its barriers would be that much lower. For Cl as an interstitial, at the boundary: its route along [1-10] passes a form with an atom on another element's site, and such routes weren't sought systematically. For Cl as an interstitial, at the boundary: its lowest form also has N of the clean cell over 0.7 Å from any site, as when the guest pushes an atom aside or takes its place. For Cl as an interstitial, in the perfect crystal: its lowest form has an atom on another element's site, and might come apart. Such forms weren't sought systematically, so other cells may have one that was missed. In r²SCAN, at the relaxations' settings, it lies 2.63 eV under the lowest relaxed form with none, from which its barriers would be that much lower. For Cl as an interstitial, in the perfect crystal: its route in any direction passes a form with an atom on another element's site, and such routes weren't sought systematically. For Cl as an interstitial, in the perfect crystal: its lowest form also has N of the clean cell over 0.7 Å from any site, as when the guest pushes an atom aside or takes its place.", "r²SCAN": -7.66, "RPBE": -7.2}, {"member": "the Ti interstitial", "r²SCAN": -6.61, "RPBE": -6.19}, {"member": "Co as an interstitial", "r²SCAN": -3.86, "RPBE": -3.47}, {"member": "Cu as an interstitial", "r²SCAN": -5.21, "RPBE": -4.98}, {"member": "Ru as an interstitial", "note": "For Ru as an interstitial, in the perfect crystal: its lowest form also has Ti of the clean cell over 0.7 Å from any site, as when the guest pushes an atom aside or takes its place.", "r²SCAN": -5.67, "RPBE": -5.34}], "agreement": {"margin": 0.05, "RPBE against r²SCAN": {"on_each_member's_sign": {"agree": 10, "disagree": 0}, "on_each_pair's_order": {"agree": 43, "disagree": 0, "too_close_to_tell": 2}, "mean_difference": 0.346, "mean_absolute_difference_as_percent_of_the_mean_size": 6.8, "mean_absolute_difference_in_changes_between_members_as_percent_of_their_mean_size": 6.5}}}]}